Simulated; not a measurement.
{"formula": "Y2TiS5", "space_group": "Pnma", "property": "Bader charges", "method": {"name": "r²SCAN, with Bader's analysis of the density", "program": "our DFT code", "known_error": "In our tests on over 100 crystals, our DFT code's and VASP's mean charges of an element differed by 0.01 e in the median, and by about 0.3 e at most, in perchlorates, where our DFT code's match a calculation with all the electrons."}, "notes": ["Sites are numbered by element in the order of the structure's list, and are given only where an element's atoms differ by 0.05 e or more.", "A Bader charge is not an oxidation state: in a salt it's usually smaller, and in an alloy it also counts how the atoms share the space.", "Our own script averages the atoms' charges, and gives any maximum of the density on a bond between two like atoms of a non-metal or metalloid to those atoms.", "The remaining notes are on the crystal's structure and ground state.", "The gap in r²SCAN is typically 20 to 30% too narrow, by our tests."], "values": {"mean_charges_e": {"Y": 2.02, "Ti": 1.86, "S": -1.18}, "charges_of_unlike_sites_e": {"S1": -1.25, "S2": -1.27, "S3": -1.22, "S4": -1.08}, "mean_basin_volumes_Å3": {"Y": 14.0, "Ti": 9.2, "S": 23.5}}, "structure": {"cell": {"a": 11.322, "b": 7.63, "c": 7.165}, "sites": [["Y", "8d", 0.1779, 0.0024, 0.0298], ["Ti", "4c", 0.4938, 0.25, 0.0772], ["S", "4c", 0.2027, 0.25, 0.3208], ["S", "4c", 0.3183, 0.25, 0.8394], ["S", "4c", 0.4949, 0.25, 0.4426], ["S", "8d", 0.085, 0.0325, 0.6602]], "relaxed_in": "r²SCAN", "starting_structure": "a guess, made by putting other elements into a known structure and scaling its cell"}, "ground_state": {"method": "r²SCAN", "program": "our DFT code", "energy_above_hull_meV_per_atom": 43, "magnetic_order": "none"}, "run_times": {"this_property": ["Our DFT code, r²SCAN single point with Bader charges (32 atoms, 72 k-points): 22 s on 16 vCPUs (AMD EPYC)."]}}